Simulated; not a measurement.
{"series": "Pairs of an interstitial F with a defect on a site of Si in silicon, at the charge +1", "what_changes": "the partner", "about": "These values are gathered from the members' own records, and the series may have further members that aren't given here. A pair of members is compared in the methods that have both. The methods disagree on it if two put it in opposite orders, each by more than any stated margin, and it's otherwise too close to tell if one is within that margin. Signs are counted likewise. A percentage is null where the mean size is within the margin. Agreement between methods doesn't show that they're right.", "quantities": [{"quantity": "the relaxation volume with the Fermi level tied to the conduction band's edge, in Å³", "methods_and_checks": ["Plane-wave PAW DFT, from supercells' stresses, with each method on its own lattice. Against measurements, and as a share of their mean size, HSE06 missed the volumes of 12 dopants in Si, Ge, GaAs and diamond by 20% on average, the pressure shifts of 16 levels in Si, Ge, GaAs and InP by 19%, and the traceless dipoles of 6 defects in Si and diamond by 26%, with every clear sign right. Most of those levels' shifts are largely the band's own. No other host was checked, and so no oxide or nitride."], "members": [{"member": "Au on a site of Si", "HSE06": 12.4, "DD-r²SCAN": 12.3, "r²SCAN": 12.4}, {"member": "C on a site of Si", "HSE06": -15.1, "DD-r²SCAN": -14.8, "r²SCAN": -14.8}, {"member": "Pt on a site of Si", "HSE06": 4.3, "DD-r²SCAN": 4.3, "r²SCAN": 4.4}, {"member": "S on a site of Si", "HSE06": 8.5, "DD-r²SCAN": 8.7, "r²SCAN": 8.8}, {"member": "Se on a site of Si", "HSE06": 13.8, "DD-r²SCAN": 14.1, "r²SCAN": 14.2}, {"member": "Te on a site of Si", "HSE06": 18.7, "DD-r²SCAN": 19.2, "r²SCAN": 19.4}, {"member": "Zn on a site of Si", "HSE06": 13.7, "DD-r²SCAN": 13.0, "r²SCAN": 12.8}, {"member": "a vacancy of Si", "HSE06": -3.4, "DD-r²SCAN": -1.0, "r²SCAN": -0.8}], "agreement": {"margin": 0.7, "all methods": {"on_each_member's_sign": {"agree": 8, "disagree": 0}, "on_each_pair's_order": {"agree": 26, "disagree": 0, "too_close_to_tell": 2}}, "DD-r²SCAN against HSE06": {"on_each_member's_sign": {"agree": 8, "disagree": 0}, "on_each_pair's_order": {"agree": 26, "disagree": 0, "too_close_to_tell": 2}, "mean_difference": 0.362, "mean_absolute_difference_as_percent_of_the_mean_size": 5.0, "mean_absolute_difference_in_changes_between_members_as_percent_of_their_mean_size": 7.2}, "r²SCAN against HSE06": {"on_each_member's_sign": {"agree": 8, "disagree": 0}, "on_each_pair's_order": {"agree": 26, "disagree": 0, "too_close_to_tell": 2}, "mean_difference": 0.437, "mean_absolute_difference_as_percent_of_the_mean_size": 5.9, "mean_absolute_difference_in_changes_between_members_as_percent_of_their_mean_size": 8.1}}}]}